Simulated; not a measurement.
{"material": "amorphous Si₅₈Y₃₁Al₁₁ oxide", "family": "silicate, aluminate and oxynitride glasses", "design": {"Al": 11, "Mg": 0, "Sr": 0, "La": 0, "Y": 31, "Sc": 0, "Ta": 0, "Ti": 0, "nitrogen": 0}, "nominal_atomic_percent": {"Si": 20.79, "Y": 11.11, "Al": 3.94, "O": 64.16}, "method": "One small cell of this glass, which a learned potential quenched from the melt. r²SCAN in the DFT code relaxed the atoms without spin, in a cell whose volume the potential had set, and HSE06 was run on the result. A gap lies between a cell's highest filled and lowest empty levels at Γ, so tail and defect states count. The formation energy is from the elements' crystals and O₂ and N₂ molecules, with no correction. The quench is many orders of magnitude faster than any real melt's, and the glass has no hydrogen or pores, so a deposited film may be denser or lighter. This composition may crystallise or unmix when it is really melted.", "check_against_measurements": "None of these values has been checked against measurements.", "atoms_in_the_cell": {"Al": 3, "O": 52, "Si": 17, "Y": 9}, "shows_crystalline_order": false, "formation_energy_ev_per_atom": -3.204, "r2scan_gap_ev": 4.366, "hse06_gap_ev": 5.473, "relaxation": {"converged": true, "steps": 6, "energy_change_ev": -0.094, "largest_force_left_ev_per_angstrom": 0.032}, "structure_from_the_learned_potential": {"cubic_cell_side_angstrom": 10.406, "positions_angstrom": {"Al": [[3.294, 3.729, 8.052], [5.552, 5.848, 1.462], [1.846, 1.085, 7.467]], "O": [[0.805, 4.978, 1.084], [5.888, 5.246, 3.072], [0.983, 7.864, 7.783], [10.22, 0.963, 4.262], [10.041, 8.717, 4.656], [0.211, 1.285, 0.479], [9.634, 4.389, 4.044], [0.976, 6.448, 3.422], [7.028, 4.003, 5.193], [3.747, 3.679, 6.287], [4.521, 1.257, 3.261], [7.685, 9.772, 6.706], [0.028, 5.987, 6.27], [3.098, 5.377, 8.674], [3.963, 3.288, 1.397], [5.278, 6.983, 8.94], [6.468, 7.242, 1.049], [0.004, 5.618, 8.935], [7.326, 4.685, 7.843], [5.586, 6.204, 5.549], [9.535, 3.406, 9.969], [8.337, 8.428, 10.208], [8.392, 8.269, 2.502], [3.754, 8.12, 6.104], [6.24, 10.16, 9.146], [5.502, 8.554, 4.286], [8.242, 1.051, 9.983], [7.207, 0.715, 4.635], [9.254, 3.534, 6.4], [8.593, 2.366, 1.854], [1.467, 9.52, 10.308], [6.011, 4.581, 0.329], [2.9, 10.122, 8.0], [0.552, 10.305, 8.029], [3.887, 6.227, 0.762], [2.784, 3.135, 3.633], [8.797, 5.689, 0.603], [3.036, 8.006, 9.204], [4.525, 3.101, 9.098], [1.954, 2.625, 8.161], [7.88, 6.455, 4.392], [1.326, 3.945, 5.499], [0.543, 9.769, 2.283], [7.237, 2.068, 6.963], [3.469, 6.699, 3.979], [6.773, 9.951, 1.303], [8.783, 7.405, 7.847], [2.474, 1.083, 1.655], [2.427, 1.445, 5.76], [5.912, 1.871, 0.494], [1.97, 9.556, 4.412], [5.274, 0.283, 6.482]], "Si": [[6.607, 5.459, 4.513], [10.243, 4.493, 5.535], [10.074, 4.888, 10.364], [7.624, 3.634, 6.726], [2.639, 3.024, 5.344], [7.51, 8.487, 1.183], [5.11, 3.225, 0.147], [4.609, 7.344, 4.926], [9.234, 2.083, 0.431], [3.78, 6.559, 9.499], [6.82, 0.682, 6.222], [0.454, 9.948, 3.918], [1.754, 9.122, 8.719], [3.464, 2.11, 2.456], [1.214, 0.201, 1.08], [6.702, 0.567, 0.034], [10.213, 6.697, 7.773]], "Y": [[4.8, 9.031, 8.007], [9.424, 6.22, 2.705], [3.986, 10.308, 4.775], [1.593, 7.503, 5.171], [7.798, 8.741, 4.584], [7.344, 6.231, 9.331], [8.865, 9.639, 8.508], [8.606, 2.309, 3.927], [2.492, 5.319, 2.421]]}}, "structure_relaxed_by_dft": {"cubic_cell_side_angstrom": 10.406, "positions_angstrom": {"Al": [[3.313, 3.749, 8.046], [5.539, 5.843, 1.482], [1.839, 1.115, 7.475]], "O": [[0.813, 4.949, 1.08], [5.829, 5.237, 3.096], [0.969, 7.89, 7.809], [10.228, 0.995, 4.26], [10.034, 8.753, 4.672], [0.242, 1.322, 0.516], [9.61, 4.384, 4.049], [0.959, 6.46, 3.425], [7.014, 3.985, 5.199], [3.728, 3.723, 6.274], [4.557, 1.301, 3.256], [7.614, 9.714, 6.7], [0.042, 5.996, 6.262], [3.118, 5.388, 8.703], [3.946, 3.283, 1.368], [5.279, 7.014, 8.953], [6.49, 7.216, 1.069], [0.077, 5.597, 8.916], [7.282, 4.635, 7.867], [5.578, 6.19, 5.575], [9.56, 3.397, 9.921], [8.309, 8.402, 10.176], [8.427, 8.254, 2.472], [3.751, 8.116, 6.113], [6.274, 10.169, 9.149], [5.497, 8.513, 4.28], [8.268, 1.046, 10.003], [7.216, 0.664, 4.625], [9.244, 3.551, 6.426], [8.6, 2.438, 1.832], [1.476, 9.541, 10.327], [6.003, 4.585, 0.337], [2.888, 10.132, 7.993], [0.538, 10.339, 8.059], [3.883, 6.24, 0.784], [2.784, 3.156, 3.625], [8.827, 5.674, 0.551], [3.038, 8.025, 9.208], [4.562, 3.092, 9.074], [1.968, 2.653, 8.163], [7.847, 6.431, 4.356], [1.295, 3.916, 5.508], [0.519, 9.784, 2.298], [7.266, 2.029, 6.931], [3.45, 6.686, 4.011], [6.801, 9.946, 1.309], [8.79, 7.365, 7.857], [2.485, 1.065, 1.708], [2.444, 1.452, 5.75], [5.921, 1.87, 0.513], [1.969, 9.568, 4.409], [5.247, 0.308, 6.457]], "Si": [[6.577, 5.439, 4.528], [10.227, 4.491, 5.539], [10.102, 4.87, 10.33], [7.618, 3.614, 6.731], [2.633, 3.028, 5.341], [7.514, 8.477, 1.168], [5.115, 3.225, 0.131], [4.599, 7.325, 4.953], [9.258, 2.101, 0.426], [3.786, 6.581, 9.515], [6.802, 0.65, 6.199], [0.45, 9.969, 3.928], [1.754, 9.15, 8.739], [3.479, 2.128, 2.458], [1.219, 0.212, 1.109], [6.722, 0.572, 0.047], [10.241, 6.694, 7.774]], "Y": [[4.795, 9.058, 8.01], [9.414, 6.175, 2.668], [4.013, 10.298, 4.719], [1.601, 7.526, 5.172], [7.791, 8.707, 4.549], [7.328, 6.22, 9.333], [8.833, 9.637, 8.491], [8.593, 2.297, 3.902], [2.472, 5.323, 2.434]]}}, "run_times": ["a learned potential's quench at 7 K/ps in LAMMPS, 4 melts to a run, 4 runs (399 atoms): 3,624 to 4,069 s each on 4 vCPUs (AMD EPYC).", "a learned potential's quench of 6 small cells in LAMMPS (81 atoms): 342 s on 4 vCPUs (AMD EPYC).", "r²SCAN relaxation, 6 runs (78 to 81 atoms): 40 to 54 s each on 16 vCPUs (Intel Xeon).", "r²SCAN single point, 6 runs (78 to 81 atoms): 8 to 14 s each on 16 vCPUs (Intel Xeon).", "HSE06 single point, 6 runs (78 to 81 atoms): 18 to 33 s each on 16 vCPUs (Intel Xeon)."]}